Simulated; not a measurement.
{"formula": "Rb3MnS3", "space_group": "P2_1/c", "property": "orbital make-up of the electronic states", "method": {"name": "r²SCAN+rVV10, with Löwdin's projections of the states", "program": "our DFT code", "known_error": "In our tests on 61 crystals, our DFT code and VASP agreed within 0.05 eV on a centre and 1 point on a share nine times in ten, but another choice of orbitals often changes a share by 10 to 60% of itself, and typically moves a centre by 0.1 eV, or by 0.3 for an early metal's d and 0.7 for a metal's p."}, "notes": ["Our DFT code projects the states on free atoms' orbitals, made orthogonal by Löwdin's method, and our own script averages over energy, so counts and shares are approximate.", "A shell's centre is the mean energy of the middle 80% of its filled states, over all its element's atoms, and its marks are the means around their 10% and 90% points. Its count includes its share of the bonds, so a formally empty shell has one too.", "Energies are from the valence-band top, and states are counted down to −12 eV, or −17 for Rb 4p and S 3p. A shell may have gaps between its marks, so its centre is a mean and needn't be a level. Weight in a distant band can pull a mark far out, and the centre too.", "The shares of the highest filled and the lowest empty state are means over any states that are degenerate with them. Those within 0.3 eV can differ, since a flatter band nearby can outweigh that state.", "The rest of the states lies in shells that aren't named, such as most elements' outer s, or in no orbital, as between the atoms. Most metals' empty p shells aren't projected on, so their neighbours' counts and shares take in part of that weight.", "These states are calculated without spin–orbit coupling, which would split Rb 4p.", "The remaining notes are on the crystal's structure and ground state.", "Without a U, the gap in r²SCAN+rVV10 of a compound with moments on an open d shell can be several times too narrow.", "r²SCAN+rVV10 can choose the wrong magnetic order, or give one to a crystal that really has none."], "structure": {"cell": {"a": 7.767, "b": 13.039, "c": 10.4, "beta": 127.41}, "sites": [["Rb", "4e", 0.0976, 0.1356, 0.4779], ["Rb", "4e", 0.1296, 0.0782, 0.8824], ["Rb", "4e", 0.3776, 0.6864, 0.5715], ["Mn", "4e", 0.4377, 0.0552, 0.3479], ["S", "4e", 0.1578, 0.1663, 0.1949], ["S", "4e", 0.3971, 0.6134, 0.8903], ["S", "4e", 0.3954, 0.5464, 0.2687]], "relaxed_in": "r²SCAN+rVV10", "starting_structure": "a guess, made by putting other elements into another crystal's structure, and relaxing or resizing it with learned potentials"}, "values": {"filled_shells": {"Rb 4p": {"electrons_per_atom": 6.0, "centre_eV": -10.96, "lower_mark_eV": -11.5, "upper_mark_eV": -10.6}, "Mn 3d": {"electrons_per_atom": 5.4, "centre_eV": -2.6, "lower_mark_eV": -3.8, "upper_mark_eV": -0.4}, "S 3p": {"electrons_per_atom": 5.1, "centre_eV": -1.93, "lower_mark_eV": -3.6, "upper_mark_eV": -0.5}}, "shares_within_0.3_eV_of_the_valence_band_top_percent": {"S 3p": 64, "Mn 3d": 30, "the rest": 6}, "shares_within_0.3_eV_of_the_conduction_band_bottom_percent": {"S 3p": 56, "Mn 3d": 36, "the rest": 9}, "shares_of_the_highest_filled_state_percent": {"S 3p": 70, "Mn 3d": 27, "the rest": 4}, "shares_of_the_lowest_empty_state_percent": {"S 3p": 51, "Mn 3d": 36, "the rest": 13}}, "ground_state": {"method": "r²SCAN+rVV10", "program": "our DFT code", "energy_above_hull_meV_per_atom": 24, "magnetic_order": "antiferromagnetic"}, "notes_on_the_results": {"notes": ["The highest energy at which Rb 4p holds most of the states is −10.51 eV, and the next band begins 6.30 eV above that."]}, "run_times": {"this_property": ["Our DFT code, r²SCAN+rVV10 single point with density of states (28 atoms, 48 k-points, 280-point k-mesh for the density of states, spin-polarised): 15 min on 16 vCPUs (Intel Xeon)."]}}